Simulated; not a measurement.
{"material": "P-3m1 Pr₂O₃(0001) on R-3m RbErO₂(0001)", "family": "junctions of semiconductors and insulators", "design": {"substrate": "RbErO2", "film": "Pr2O3", "fit": 1}, "method": "One abrupt interface between two stoichiometric slabs in vacuum, at 0 K, with the film strained to the substrate. Indices are on the axes of each space group's standard setting. Each crystal was relaxed beforehand in r²SCAN+rVV10 in VASP. The learned potential PET-MAD ranked its faces and endings, and with D3 chose the arrangement, and but for magnetic metals and some other magnets set the film's thinning and inner displacements and each slab's far face, which DFT holds as they are. r²SCAN+rVV10 in our DFT code (PAW, 480 eV, dipole correction) relaxed up to 6 Å on each side of the interface, and the same atoms of each slab alone, for up to three pairs of endings. The values are those of the pair with the highest work of separation less the cost of its two cuts, which is the potential's less what the bare slabs gain in DFT. Band edges are those of the unstrained bulk crystals in HSE06, plus any spin–orbit shift from r²SCAN in VASP, lined up by the atoms' potentials in each slab's middle, and followed to the interface along any field there.", "check_against_measurements": {"summary": "The valence offsets were compared with published measurements on 103 pairs, whatever face was measured, and the conduction offsets on 40, many of them derived from measured gaps. They were 0.91 and 0.93 eV off (root mean square). Half of the valence offsets were within 0.38 eV, but 19 missed by over 1 eV, and the worst by 3.9 eV. Sorted afterwards, those with a face that is said to be made neutral by a partly filled plane, or with a warning of a field, did no better than predicting no change, and those with a gap of over 6 eV were about 1.2 eV off. The work and the dipole are unchecked. About a fifth of the library was added after this comparison: most of its magnets, ordered alloys and semimetals, every crystal of over 24 atoms, and those with Pr, Nd or a noble gas.", "properties": {"valence offset": {"bar": "missed, with a mean error in a change of 0.92 eV, against a bar of 0.35 and 1.76 for predicting no change", "least_change_taken_as_resolved": "0.95 eV"}, "conduction offset": {"bar": "missed, with a mean error in a change of 0.70 eV, against a bar of 0.35 and 1.42 for predicting no change", "least_change_taken_as_resolved": "0.95 eV"}}}, "known_limit": "Where our DFT code holds a lanthanide's 4f shell in the core, it uses pslibrary's PAW files with an added f projector. That projector was set by agreement with VASP, so a repeat in VASP isn't wholly independent.", "warnings": ["The 4f electrons of Pr and Er are held in the core, as for a trivalent atom, by pslibrary's PAW files with an added f projector that was set by agreement with VASP.", "In real Pr₂O₃, 4f levels can lie inside this gap, which may then be narrower by over 1 eV, with a higher valence edge, and neither code has them.", "Nothing tests how far the two crystals would react in time, or whether this interface could be grown. Other faces, endings or oxygen contents can give very different values."], "caution": "Some of these results are doubtful; see the notes after them.", "substrate": {"formula": "RbErO2", "space_group": "R-3m", "lattice_lengths_A": [3.425, 3.425, 19.4], "face": "(0001)", "cells_in_the_ending": 2, "outer_planes_before_relaxing": "Rb, O₂ at 2.1 Å", "on_the_relaxed_bare_face": "each element's outermost atom lies at a depth of 0.0 Å for Rb, 1.8 Å for O and 2.9 Å for Er", "hse06_gap_eV": 5.09, "r2scan_rvv10_gap_without_spin_orbit_coupling_eV": 4.09, "spin_orbit_coupling_included": true, "bare_ionisation_energy_eV": 2.19, "bare_electron_affinity_eV": -2.9}, "film": {"formula": "Pr2O3", "space_group": "P-3m1", "lattice_lengths_A": [3.882, 3.882, 6.031], "face": "(0001)", "cells_in_the_ending": 1, "outer_planes_before_relaxing": "O, Pr at 0.6 Å, O at 2.1 Å", "on_the_relaxed_bare_face": "each element's outermost atom lies at a depth of 0.0 Å for O and 0.7 Å for Pr", "note": "The lattice lengths are the unstrained crystal's, and the bare levels the strained film's.", "hse06_gap_eV": 5.2, "r2scan_rvv10_gap_without_spin_orbit_coupling_eV": 4.14, "spin_orbit_coupling_included": true, "bare_ionisation_energy_eV": 6.38, "bare_electron_affinity_eV": 1.18}, "fit": "3 cells of Pr₂O₃(0001) on 4 of RbErO₂(0001), with [01-10] along [1-210], in 40.6 Å² and 93 atoms; the film is strained by +1.9% and +1.9% in the plane and −2.5% along its normal", "values": {"valence_offset_eV": -3.62, "conduction_offset_eV": -3.51, "work_of_separation_J_per_m2": 0.22, "shortest_distance_across_A": 3.33, "interface_dipole_eV": 0.56, "alignment": "staggered (type II), with the lower conduction edge in Pr₂O₃ and the higher valence edge in RbErO₂"}, "standard_errors": {}, "definitions": {"valence_offset_eV": "The film's valence edge less the substrate's.", "conduction_offset_eV": "The film's conduction edge less the substrate's.", "work_of_separation_J_per_m2": "The energy to part the interface into two relaxed slabs, with the film still strained.", "shortest_distance_across_A": "The shortest distance between an atom of the substrate and one of the film.", "interface_dipole_eV": "How far joining raises the film's levels against the substrate's, from where a common vacuum level puts them."}, "search": ["the learned potential PET-MAD, with D3's dispersion, relaxed 32 placings, and has a work of separation of 0.42 J/m² for this one", "RbErO₂(0001) is made neutral by a partly filled outer plane, and ends, before relaxing and in 2 cells of its face, in Rb, O₂ at 2.1 Å", "Pr₂O₃ ends, before relaxing and in one cell of its face, in O, Pr at 0.6 Å, O at 2.1 Å", "the potential has no spin, and was given Y in place of Er and La in place of Pr"], "other_endings": [], "bonding": "shortest distance across 3.33 Å (O–Rb, the film's atom first); contacts within 1.17 times their covalent radii and 0.7 Å of both atoms' shortest: O–Rb 2.5 per nm² at 3.33 Å, Pr–Rb 4.9 per nm² at 3.86–3.95 Å", "structure": {"cell_A": [[-6.85, 0.0, 0.0], [3.425, -5.932, 0.0], [0.0, 0.0, 51.84]], "symbols": "Rb O O Er Er O O Rb Rb O O Er Er O O Rb Rb O O Er Er O O Rb Rb O O Er Er O O Rb Rb O O Er Er O O Rb Rb O O Er Er O O Rb O Pr O Pr O O Pr O Pr O O Pr O Pr O O Pr O Pr O O Pr O Pr O O Pr O Pr O O Pr O Pr O O Pr O Pr O O Pr O Pr O", "substrate_atoms": 48, "positions_from_the_learned_potential_A": [[-1.84, -3.04, 6.78], [-3.38, -3.93, 8.73], [-0.07, -3.99, 8.62], [0.01, -1.97, 9.73], [-1.73, -4.95, 9.87], [-1.69, -2.95, 11.01], [-0.04, -0.02, 10.96], [0.0, -3.95, 13.06], [-3.42, -3.95, 13.06], [-1.71, -4.94, 15.16], [-0.0, -1.98, 15.16], [-3.42, -5.93, 16.29], [-1.71, -2.97, 16.29], [0.0, -3.95, 17.42], [-3.42, -3.95, 17.42], [0.0, -1.98, 19.53], [-1.71, -4.94, 19.53], [-1.74, -2.98, 21.52], [-5.11, -2.95, 21.57], [-3.44, -3.96, 22.84], [0.0, -3.95, 22.69], [-0.04, -2.0, 23.81], [-1.66, -4.91, 23.91], [-1.57, -2.88, 25.81], [-3.55, -0.08, 6.78], [-5.1, -0.96, 8.73], [-1.78, -1.02, 8.62], [1.72, -4.94, 9.73], [-3.44, -1.98, 9.87], [0.02, -5.92, 11.01], [1.67, -2.98, 10.96], [-1.71, -0.99, 13.06], [-5.14, -0.99, 13.06], [-3.42, -1.98, 15.16], [1.71, -4.94, 15.16], [-5.14, -2.97, 16.29], [0.0, -5.93, 16.29], [-1.71, -0.99, 17.42], [-5.14, -0.99, 17.42], [1.71, -4.94, 19.53], [-3.42, -1.98, 19.53], [-3.45, -0.01, 21.51], [-3.4, -5.91, 21.57], [-5.15, -1.0, 22.82], [-1.71, -0.98, 22.69], [1.66, -4.97, 23.82], [-3.37, -1.94, 23.91], [0.06, -5.9, 25.81], [-2.67, -2.55, 45.06], [-1.53, -4.53, 44.46], [-3.81, -4.53, 42.94], [-2.67, -2.55, 41.46], [-1.53, -4.53, 40.81], [-2.67, -2.55, 39.01], [-1.53, -4.53, 38.4], [-3.81, -4.53, 36.96], [-2.67, -2.55, 35.51], [-1.53, -4.53, 34.9], [-2.68, -2.55, 33.05], [-1.53, -4.54, 32.48], [-3.77, -4.58, 30.89], [-2.66, -2.55, 29.54], [-1.49, -4.51, 28.7], [0.75, -4.53, 45.06], [-1.53, -0.57, 44.46], [-3.81, -0.57, 42.94], [0.75, -4.53, 41.46], [-1.53, -0.57, 40.81], [0.76, -4.53, 39.01], [-1.53, -0.57, 38.4], [-3.81, -0.58, 36.96], [0.76, -4.53, 35.51], [-1.53, -0.57, 34.9], [0.77, -4.52, 33.06], [-1.52, -0.58, 32.48], [-3.82, -0.54, 30.93], [0.76, -4.52, 29.52], [-1.57, -0.59, 28.74], [-6.1, -0.57, 45.06], [-4.96, -2.55, 44.46], [-0.38, -2.55, 42.94], [-6.1, -0.57, 41.46], [-4.95, -2.55, 40.81], [-6.09, -0.57, 39.01], [-4.95, -2.55, 38.4], [-0.39, -2.55, 36.96], [-6.09, -0.57, 35.51], [-4.95, -2.55, 34.9], [-6.09, -0.58, 33.09], [-4.96, -2.53, 32.47], [-0.41, -2.54, 30.92], [-6.1, -0.54, 29.44], [-4.94, -2.54, 28.84]], "relaxed_positions_A": [[-1.84, -3.04, 6.78], [-3.38, -3.93, 8.73], [-0.07, -3.99, 8.62], [0.01, -1.97, 9.73], [-1.73, -4.95, 9.87], [-1.69, -2.95, 11.01], [-0.04, -0.02, 10.96], [0.0, -3.95, 13.06], [-3.42, -3.95, 13.06], [-1.71, -4.94, 15.16], [0.0, -1.98, 15.16], [-3.42, -5.93, 16.29], [-1.71, -2.97, 16.29], [0.0, -3.95, 17.42], [-3.42, -3.95, 17.42], [0.0, -1.98, 19.53], [-1.71, -4.94, 19.53], [-1.74, -2.98, 21.61], [-5.1, -2.95, 21.66], [-3.43, -3.96, 22.84], [0.02, -3.95, 22.69], [-0.04, -2.0, 23.83], [-1.64, -4.91, 23.93], [-1.58, -2.91, 25.72], [-3.55, -0.08, 6.78], [-5.1, -0.96, 8.73], [-1.78, -1.02, 8.62], [1.72, -4.94, 9.73], [-3.44, -1.98, 9.87], [0.02, -5.92, 11.01], [1.67, -2.98, 10.96], [-1.71, -0.99, 13.06], [-5.14, -0.99, 13.06], [-3.42, -1.98, 15.16], [1.71, -4.94, 15.16], [-5.14, -2.97, 16.29], [0.0, -5.93, 16.29], [-1.71, -0.99, 17.42], [-5.14, -0.99, 17.42], [1.71, -4.94, 19.53], [-3.42, -1.98, 19.53], [-3.45, -0.02, 21.6], [-3.39, -5.91, 21.66], [-5.15, -1.0, 22.84], [-1.7, -0.98, 22.69], [1.67, -4.97, 23.83], [-3.36, -1.94, 23.93], [0.14, -5.88, 25.72], [-2.68, -2.55, 44.88], [-1.54, -4.53, 44.27], [-3.82, -4.52, 42.75], [-2.69, -2.55, 41.27], [-1.54, -4.52, 40.62], [-2.68, -2.55, 38.83], [-1.54, -4.52, 38.21], [-3.82, -4.53, 36.77], [-2.68, -2.55, 35.33], [-1.54, -4.52, 34.71], [-2.74, -2.55, 32.92], [-1.54, -4.53, 32.33], [-3.68, -4.78, 30.83], [-2.59, -2.56, 29.43], [-1.51, -4.52, 28.63], [0.74, -4.52, 44.88], [-1.54, -0.57, 44.27], [-3.82, -0.57, 42.75], [0.74, -4.53, 41.27], [-1.54, -0.57, 40.62], [0.74, -4.52, 38.83], [-1.54, -0.57, 38.21], [-3.82, -0.57, 36.77], [0.74, -4.52, 35.33], [-1.54, -0.57, 34.71], [0.78, -4.47, 32.92], [-1.54, -0.58, 32.34], [-3.69, -0.35, 30.88], [0.7, -4.61, 29.41], [-1.57, -0.6, 28.63], [-6.11, -0.57, 44.88], [-4.97, -2.55, 44.27], [-0.4, -2.54, 42.75], [-6.11, -0.57, 41.27], [-4.97, -2.55, 40.62], [-6.11, -0.57, 38.83], [-4.97, -2.55, 38.21], [-0.4, -2.55, 36.77], [-6.11, -0.57, 35.33], [-4.97, -2.55, 34.71], [-6.08, -0.61, 32.94], [-4.98, -2.53, 32.27], [-0.66, -2.56, 30.88], [-6.16, -0.48, 29.33], [-4.97, -2.54, 29.35]], "largest_force_eV_per_A": 0.043}, "notes_on_the_results": {"warnings": ["Alone, the slab of RbErO₂ has states deep in its gap, as a face that isn't fully reconstructed does. Its bare levels, the dipole and the work may therefore be far from a real surface's, and so may the line-up where the crystals hardly bond."]}, "run_times": ["structure search with the learned potential PET-MAD and D3 (93 atoms): 163 s on 16 vCPUs (AMD EPYC).", "r²SCAN+rVV10 potentials and edges of a bulk crystal in our DFT code, 2 runs (4 to 5 atoms): 5 to 10 s each on 16 vCPUs (AMD EPYC, Intel Xeon).", "HSE06 band edges of a bulk crystal in our DFT code, 2 runs (4 to 5 atoms): 28 to 30 s each on 16 vCPUs (Intel Xeon).", "r²SCAN+rVV10 relaxation of a slab in our DFT code, 3 runs (45 to 93 atoms): 93 to 319 s each on 16 vCPUs (AMD EPYC, Intel Xeon).", "r²SCAN+rVV10 single point of a slab in our DFT code, 3 runs (45 to 93 atoms): 19 to 62 s each on 16 vCPUs (AMD EPYC, Intel Xeon)."]}